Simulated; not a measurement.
{"material": "P4mm BaTiO₃(100) on P6₃mc ZnS(10-10) [4H polytype]", "family": "junctions of semiconductors and insulators", "design": {"substrate": "ZnS P6_3mc", "film": "BaTiO3", "fit": 1}, "method": "One abrupt interface between two stoichiometric slabs in vacuum, at 0 K, with the film strained to the substrate. Indices are on the axes of each space group's standard setting. Each crystal was relaxed beforehand in r²SCAN+rVV10 in VASP. The learned potential PET-MAD ranked its faces and endings, and with D3 chose the arrangement, and but for magnetic metals and some other magnets set the film's thinning and inner displacements and each slab's far face, which DFT holds as they are. r²SCAN+rVV10 in our DFT code (PAW, 480 eV, dipole correction) relaxed up to 6 Å on each side of the interface, and the same atoms of each slab alone, for up to three pairs of endings. The values are those of the pair with the highest work of separation less the cost of its two cuts, which is the potential's less what the bare slabs gain in DFT. Band edges are those of the unstrained bulk crystals in HSE06, plus any spin–orbit shift from r²SCAN in VASP, lined up by the atoms' potentials in each slab's middle, and followed to the interface along any field there.", "check_against_measurements": {"summary": "The valence offsets were compared with published measurements on 103 pairs, whatever face was measured, and the conduction offsets on 40, many of them derived from measured gaps. They were 0.91 and 0.93 eV off (root mean square). Half of the valence offsets were within 0.38 eV, but 19 missed by over 1 eV, and the worst by 3.9 eV. Sorted afterwards, those with a face that is said to be made neutral by a partly filled plane, or with a warning of a field, did no better than predicting no change, and those with a gap of over 6 eV were about 1.2 eV off. The work and the dipole are unchecked. About a fifth of the library was added after this comparison: most of its magnets, ordered alloys and semimetals, every crystal of over 24 atoms, and those with Pr, Nd or a noble gas.", "properties": {"valence offset": {"bar": "missed, with a mean error in a change of 0.92 eV, against a bar of 0.35 and 1.76 for predicting no change", "least_change_taken_as_resolved": "0.95 eV"}, "conduction offset": {"bar": "missed, with a mean error in a change of 0.70 eV, against a bar of 0.35 and 1.42 for predicting no change", "least_change_taken_as_resolved": "0.95 eV"}}}, "warnings": ["Nothing tests how far the two crystals would react in time, or whether this interface could be grown. Other faces, endings or oxygen contents can give very different values."], "substrate": {"formula": "ZnS", "space_group": "P6_3mc", "lattice_lengths_A": [3.796, 3.796, 12.425], "face": "(10-10)", "cells_in_the_ending": 1, "outer_planes_before_relaxing": "ZnS, Zn₂S₂ at 1.1 Å, ZnS at 2.2 Å", "on_the_relaxed_bare_face": "each element's outermost atom lies at a depth of 0.0 Å for S and 0.7 Å for Zn", "hse06_gap_eV": 3.44, "r2scan_rvv10_gap_without_spin_orbit_coupling_eV": 2.73, "spin_orbit_coupling_included": true, "bare_ionisation_energy_eV": 6.83, "bare_electron_affinity_eV": 3.39}, "film": {"formula": "BaTiO3", "space_group": "P4mm", "lattice_lengths_A": [3.976, 3.976, 4.038], "face": "(100)", "cells_in_the_ending": 1, "outer_planes_before_relaxing": "BaO, TiO₂ at 2.0 Å", "on_the_relaxed_bare_face": "each element's outermost atom lies at a depth of 0.0 Å for O, 0.0 Å for Ba and 1.9 Å for Ti", "note": "The lattice lengths are the unstrained crystal's, and the bare levels the strained film's.", "hse06_gap_eV": 3.28, "r2scan_rvv10_gap_without_spin_orbit_coupling_eV": 2.21, "spin_orbit_coupling_included": true, "bare_ionisation_energy_eV": 3.8, "bare_electron_affinity_eV": 0.52}, "fit": "3 cells of BaTiO₃(100) on 1 of ZnS(10-10), with [010] along [1-210], in 47.2 Å² and 123 atoms; the film is strained by +2.6% and −4.5% in the plane and +1.4% along its normal", "values": {"valence_offset_eV": 0.41, "conduction_offset_eV": 0.26, "work_of_separation_J_per_m2": 0.89, "shortest_distance_across_A": 1.89, "interface_dipole_eV": -2.62, "alignment": "staggered (type II), with the lower conduction edge in ZnS and the higher valence edge in BaTiO₃"}, "standard_errors": {}, "definitions": {"valence_offset_eV": "The film's valence edge less the substrate's.", "conduction_offset_eV": "The film's conduction edge less the substrate's.", "work_of_separation_J_per_m2": "The energy to part the interface into two relaxed slabs, with the film still strained.", "shortest_distance_across_A": "The shortest distance between an atom of the substrate and one of the film.", "interface_dipole_eV": "How far joining raises the film's levels against the substrate's, from where a common vacuum level puts them."}, "search": ["the learned potential PET-MAD, with D3's dispersion, relaxed 32 placings of 2 pairs of endings, and has a work of separation of 0.94 J/m² for this one", "ZnS ends, before relaxing and in one cell of its face, in ZnS, Zn₂S₂ at 1.1 Å, ZnS at 2.2 Å", "BaTiO₃ ends, before relaxing and in one cell of its face, in BaO, TiO₂ at 2.0 Å", "this ZnS is the 4H polytype, with four planes of anions to a repeat"], "other_endings": ["in the same DFT with BaTiO₃ ending in TiO₂, BaO at 2.0 Å, which ranks 0.05 J/m² behind: valence offset −1.13 eV, conduction offset −1.29 eV, dipole −0.49 eV and work of separation 0.84 J/m², with a bare ionisation energy of 7.47 eV for BaTiO₃ and O–Zn nearest across (its joined cell's furthest atom, of Zn, moved 0.45 Å; less sure, for a field in a slab)"], "bonding": "shortest distance across 1.89 Å (O–Zn, the film's atom first); contacts within 1.17 times their covalent radii and 0.7 Å of both atoms' shortest: O–Zn 2.1 per nm² at 1.89 Å, Ba–S 8.5 per nm² at 3.25–3.52 Å, Ba–Zn 2.1 per nm² at 3.72 Å", "structure": {"cell_A": [[3.796, 0.0, 0.0], [0.0, 12.425, 0.0], [0.0, 0.0, 53.76]], "symbols": "Zn S Zn Zn S S Zn S Zn S Zn Zn S S Zn S Zn S Zn Zn S S Zn S Zn S Zn Zn S S Zn S Zn S Zn Zn S S Zn S Zn S Zn Zn S S Zn S Ti O O Ba O Ti O O Ba O Ti O O Ba O Ti O O Ba O Ti O O Ba O Ti O O Ba O Ti O O Ba O Ti O O Ba O Ti O O Ba O Ti O O Ba O Ti O O Ba O Ti O O Ba O Ti O O Ba O Ti O O Ba O Ti O O Ba O", "substrate_atoms": 48, "positions_from_the_learned_potential_A": [[3.8, 2.66, 7.92], [3.79, 0.62, 7.24], [1.89, 12.23, 8.3], [1.89, 6.01, 9.05], [1.9, 9.95, 8.37], [1.9, 3.84, 8.47], [3.79, 9.54, 9.52], [3.79, 7.03, 9.63], [1.9, 2.98, 10.75], [1.9, 0.69, 10.62], [3.79, 12.41, 11.77], [0.0, 6.2, 11.83], [3.8, 10.08, 11.8], [3.8, 3.87, 11.76], [1.9, 9.32, 12.88], [1.9, 6.99, 12.88], [0.0, 3.11, 13.97], [0.0, 0.78, 13.97], [1.9, 12.42, 15.07], [1.9, 6.21, 15.07], [1.9, 10.1, 15.07], [1.9, 3.89, 15.07], [3.8, 9.32, 16.16], [3.8, 6.99, 16.16], [1.9, 3.11, 17.26], [1.9, 0.78, 17.26], [0.0, 12.42, 18.36], [0.0, 6.21, 18.36], [0.0, 10.1, 18.36], [0.0, 3.89, 18.36], [1.9, 9.32, 19.45], [1.9, 6.99, 19.45], [0.0, 3.11, 20.55], [0.0, 0.78, 20.55], [1.9, 12.39, 21.58], [1.9, 6.18, 21.6], [1.9, 10.07, 21.71], [1.9, 3.86, 21.65], [0.0, 9.25, 22.81], [0.0, 6.95, 22.66], [1.9, 3.22, 23.89], [1.9, 0.79, 23.82], [0.0, 12.16, 24.39], [0.0, 6.05, 24.79], [0.01, 10.05, 25.11], [0.0, 3.76, 25.04], [1.91, 9.1, 26.24], [1.9, 6.9, 25.77], [1.91, 0.78, 46.31], [1.91, 11.45, 46.38], [0.01, 1.04, 46.52], [0.01, 2.93, 44.49], [1.91, 0.93, 44.41], [1.9, 0.77, 42.39], [1.91, 11.39, 42.4], [0.01, 1.01, 42.41], [0.01, 2.92, 40.4], [1.91, 0.92, 40.4], [1.91, 0.77, 38.38], [1.91, 11.39, 38.38], [0.01, 1.0, 38.38], [0.01, 2.92, 36.37], [1.91, 0.92, 36.37], [1.91, 0.77, 34.35], [1.91, 11.39, 34.35], [0.01, 1.0, 34.35], [0.01, 2.9, 32.37], [1.91, 0.91, 32.39], [1.9, 0.83, 30.23], [1.91, 11.36, 30.27], [0.01, 0.98, 30.34], [0.01, 2.94, 28.23], [1.91, 0.95, 28.37], [1.91, 9.06, 46.31], [1.91, 7.3, 46.38], [0.01, 9.33, 46.52], [0.01, 11.21, 44.49], [1.91, 9.22, 44.41], [1.9, 9.06, 42.39], [1.91, 7.25, 42.4], [0.01, 9.3, 42.41], [0.01, 11.21, 40.4], [1.91, 9.21, 40.4], [1.91, 9.05, 38.38], [1.91, 7.25, 38.38], [0.01, 9.29, 38.38], [0.01, 11.21, 36.37], [1.91, 9.21, 36.37], [1.91, 9.05, 34.35], [1.91, 7.25, 34.35], [0.01, 9.29, 34.35], [0.01, 11.27, 32.32], [1.91, 9.21, 32.29], [1.91, 9.11, 30.34], [1.91, 7.29, 30.27], [0.01, 9.31, 30.22], [0.01, 11.26, 28.34], [1.91, 9.32, 28.15], [1.91, 4.92, 46.31], [1.91, 3.16, 46.38], [0.01, 5.19, 46.52], [0.01, 7.07, 44.49], [1.91, 5.08, 44.41], [1.9, 4.91, 42.39], [1.91, 3.11, 42.4], [0.01, 5.16, 42.41], [0.01, 7.06, 40.4], [1.91, 5.07, 40.4], [1.91, 4.91, 38.38], [1.91, 3.1, 38.38], [0.01, 5.15, 38.38], [0.01, 7.06, 36.37], [1.91, 5.07, 36.37], [1.91, 4.91, 34.35], [1.91, 3.1, 34.35], [0.01, 5.15, 34.35], [0.01, 7.02, 32.33], [1.91, 5.07, 32.4], [1.91, 4.83, 30.3], [1.91, 3.0, 30.33], [0.01, 5.11, 30.4], [0.01, 6.96, 28.37], [1.91, 4.98, 28.48]], "relaxed_positions_A": [[3.8, 2.66, 7.92], [3.79, 0.62, 7.24], [1.89, 12.23, 8.3], [1.89, 6.01, 9.05], [1.9, 9.95, 8.37], [1.9, 3.84, 8.47], [3.79, 9.54, 9.52], [3.79, 7.03, 9.63], [1.9, 2.98, 10.75], [1.9, 0.69, 10.62], [3.79, 12.41, 11.77], [0.0, 6.2, 11.83], [3.8, 10.08, 11.8], [3.8, 3.87, 11.76], [1.9, 9.32, 12.88], [1.9, 6.99, 12.88], [0.0, 3.11, 13.97], [0.0, 0.78, 13.97], [1.9, 12.42, 15.07], [1.9, 6.21, 15.07], [1.9, 10.1, 15.07], [1.9, 3.89, 15.07], [3.8, 9.32, 16.16], [3.8, 6.99, 16.16], [1.9, 3.11, 17.26], [1.9, 0.78, 17.26], [0.0, 12.42, 18.36], [0.0, 6.21, 18.36], [0.0, 10.1, 18.36], [0.0, 3.89, 18.36], [1.9, 9.32, 19.45], [1.9, 6.99, 19.45], [0.0, 3.11, 20.55], [0.0, 0.78, 20.55], [1.9, 12.39, 21.59], [1.9, 6.18, 21.61], [1.9, 10.07, 21.7], [1.9, 3.86, 21.64], [0.0, 9.23, 22.82], [0.0, 6.94, 22.66], [1.9, 3.22, 23.89], [1.9, 0.79, 23.82], [0.0, 12.16, 24.41], [0.0, 6.05, 24.82], [0.0, 10.04, 25.09], [0.0, 3.75, 25.03], [1.9, 9.12, 26.25], [1.9, 6.9, 25.78], [1.9, 0.79, 46.37], [1.91, 11.46, 46.44], [0.01, 1.06, 46.58], [0.01, 2.94, 44.55], [1.91, 0.95, 44.47], [1.9, 0.79, 42.45], [1.91, 11.41, 42.46], [0.01, 1.03, 42.47], [0.01, 2.94, 40.46], [1.9, 0.94, 40.46], [1.91, 0.78, 38.44], [1.9, 11.4, 38.44], [0.01, 1.02, 38.44], [0.01, 2.94, 36.43], [1.9, 0.94, 36.43], [1.91, 0.78, 34.41], [1.9, 11.4, 34.41], [0.01, 1.02, 34.41], [0.01, 2.92, 32.42], [1.9, 0.92, 32.44], [1.9, 0.84, 30.29], [1.9, 11.36, 30.32], [0.01, 0.98, 30.39], [0.01, 2.95, 28.31], [1.9, 0.96, 28.42], [1.9, 9.07, 46.37], [1.91, 7.32, 46.44], [0.01, 9.34, 46.58], [0.01, 11.22, 44.55], [1.91, 9.23, 44.47], [1.9, 9.07, 42.45], [1.91, 7.26, 42.46], [0.01, 9.31, 42.47], [0.01, 11.22, 40.46], [1.9, 9.22, 40.46], [1.91, 9.07, 38.44], [1.9, 7.26, 38.44], [0.01, 9.3, 38.44], [0.01, 11.22, 36.43], [1.9, 9.22, 36.43], [1.91, 9.07, 34.41], [1.9, 7.26, 34.41], [0.01, 9.3, 34.41], [0.01, 11.3, 32.38], [1.9, 9.23, 32.33], [1.9, 9.14, 30.43], [1.9, 7.32, 30.32], [0.01, 9.33, 30.24], [0.01, 11.28, 28.38], [1.9, 9.34, 28.13], [1.9, 4.93, 46.37], [1.91, 3.18, 46.44], [0.01, 5.2, 46.58], [0.01, 7.08, 44.55], [1.91, 5.09, 44.47], [1.9, 4.93, 42.45], [1.91, 3.12, 42.46], [0.01, 5.17, 42.47], [0.01, 7.08, 40.46], [1.9, 5.08, 40.46], [1.91, 4.92, 38.44], [1.9, 3.12, 38.44], [0.01, 5.16, 38.44], [0.01, 7.08, 36.43], [1.9, 5.08, 36.43], [1.91, 4.92, 34.41], [1.9, 3.12, 34.41], [0.01, 5.16, 34.41], [0.01, 7.02, 32.39], [1.9, 5.09, 32.45], [1.9, 4.86, 30.36], [1.9, 3.01, 30.37], [0.01, 5.13, 30.45], [0.01, 7.0, 28.42], [1.9, 5.0, 28.53]], "largest_force_eV_per_A": 0.05}, "notes_on_the_results": {"warnings": ["In the slab of BaTiO₃, the elements' potentials have shifted from the bulk's by amounts that differ by 0.45 eV, and their mean places its edges."]}, "run_times": ["structure search with the learned potential PET-MAD and D3 (123 atoms): 196 s on 16 vCPUs (AMD EPYC).", "r²SCAN+rVV10 potentials and edges of a bulk crystal in our DFT code, 2 runs (5 to 8 atoms): 7 s each on 16 vCPUs (AMD EPYC, Intel Xeon).", "HSE06 band edges of a bulk crystal in our DFT code, 2 runs (5 to 8 atoms): 14 to 20 s each on 16 vCPUs (Intel Xeon).", "r²SCAN+rVV10 relaxation of a slab in our DFT code, 5 runs (48 to 123 atoms): 33 to 855 s each on 16 vCPUs (AMD EPYC).", "r²SCAN+rVV10 single point of a slab in our DFT code, 5 runs (48 to 123 atoms): 22 to 313 s each on 16 vCPUs (AMD EPYC, Intel Xeon)."]}